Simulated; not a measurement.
{"film": "amorphous In–Ga oxide (In:Ga = 2:1)", "defect": "one Cl in place of an O", "method": "Plane-wave PAW DFT in our DFT code, at the one k-point (¼, ¼, ¼) and at the film's own fixed lattice. r²SCAN found the structures, with the middle of a smooth cutoff at 330 eV in the searches and then at 540 eV. HSE06, DD-PBE0 and HISS are single points at those structures, at 510 eV. DD-PBE0 has 1/ε∞ = 0.259 of exact exchange, by the film's calculated ε∞, and HISS is a double range-separated hybrid. An even number of electrons was relaxed without spin, and then tested for a lower magnetic state in r²SCAN, but not in the hybrids. \"HSE06, relaxed\" is no single point, but has each structure converged again in HSE06. At each charge DFT relaxed starting structures about the site. Where a first round of those gave a form of the wanted sort, with an even number of electrons, a learned potential proposed more. The lowest form of that sort was taken, which needn't be the lowest in the cell. Where hops were searched, it then settled, step by step, into any lower minimum that it reaches with its charge kept, either over less than 0.2 eV or, if that minimum is no hop away, by a way no higher than its lowest hop. The film wasn't annealed about it. At +1 it's the ion Cl⁻ at the chosen O's site, or within 2.5 Å of it. At −1, r²SCAN searched for a form that traps two further electrons on metals, of which one lies within 4.2 Å of that site or of the ion. Where there is none, or the level (+1/−1) lies over the conduction edge, it's a shallow donor as far as this search shows, and any such trap is at most metastable. Its starts had the ion at or beside its site, so that form and level are for an ion that has had no time to diffuse away. Parting into a neutral vacancy and a distant ion is often lower, and is estimated apart, where both were calculated. That adds the vacancy's formation energy to that of the added ion that is its cell's lowest in r²SCAN, with no interaction or barrier. Charge 0 wasn't searched, since all three traps of one electron that we tested gave it to the band in a larger cell. A hop moves the defect by over 1.5 Å, or changes which anions are bonded to each other. It keeps its charge all the way, and in r²SCAN has a barrier back of at least 0.15 eV. Ways on which the charge leaves for a band weren't aimed at, and don't count. A move of under 2.5 Å counts only if the ion both loses a metal and gains one. Changing places with an O was hardly searched. A hop may only cross the void that it's in, and leaving that can take several times as much, so the lowest doesn't show how mobile it is. Its hops were aimed at places between the film's atoms. Most leave its own site vacant, though an O may move in. Those by way of a second vacancy, which may be far lower, weren't searched. A hop's barrier is r²SCAN's highest saddle over the start, with no zero-point energy or correction for images. Where it has several, those within 0.1 eV of that one were tested too, and some lower ones, as where its prefactor is large. Its rate adds the waiting time over any of them that lengthens the wait by a quarter or more in some method. An untested one may still be the slowest. A rate is along that one way, and counts no time in any minimum but the start. A hop's end may fall further. A single hop may be undone, so these aren't the activation energies of diffusion. Rates are from harmonic transition-state theory with quantum modes and no thermal expansion, times Skodje and Truhlar's tunnelling factor for a parabolic barrier. A prefactor is one saddle's rate divided by exp(−barrier/kT), so it includes the zero-point energy, which the barrier leaves out. Every method's rate has r²SCAN's prefactor, in which any other mode within 15 cm⁻¹ of zero counts as 15. A hop is a site's lowest of its sort in r²SCAN, even where the defect would sooner ionise. A site has no value where none of that sort was converged, and may have none where its search suggests a lower one, so those that have one needn't be typical. Nor has it one in a method in which the hop is shallow, with a filled level at its start or a counted saddle over the conduction edge or within 0.3 eV of it. Of a site's hops that end with the same sort of bonds among anions, only the lowest counts, and none does where a lower way was left unjoined. Two sites that lead to one form and hop count once. Each quantity is over the sites that have it in all the methods shown, if there are at least four, and a method that lacks over a fifth of its sites isn't shown. Any groups are by the metals about the defect's anion at the start.", "film's_making": "The film is modelled by 8 cubic, periodic and stoichiometric cells of 180 atoms, with no surface and no hydrogen of their own. A learned potential cooled each from a melt, at 10 K/ps from 1,900 to 700 K, at no pressure. r²SCAN relaxed the cells to zero pressure, though a cube keeps a shear stress of about 1 GPa, and aged them: it put a vacancy (neutral, and +2) or a proton at each O, or a hydride beside each metal atom, relaxed, undid that and relaxed again, and kept any form that was over 0.04 eV lower with no O–O or metal–metal bond. A wider search can still find lower ones. A sputtered or ALD film isn't made so, and its structure may differ.", "known_errors": {"hops": "At 14 sites of seven such defects in two compositions, r²SCAN's search was repeated with about twice the starts and paths. Two, of F and Cl in an O's place, found lower starts and hadn't ended. Of the others' 14 lowest barriers, eight stayed within 0.05 eV, and six fell, by 3 to 23%, so a lower hop is often missed. Converged again in cells four times as large, in r²SCAN at the lower cutoff, 13 barriers moved by 0.06 eV (root mean square; 4% of their mean), and one of them by about 20%. Another, which moves 26 atoms, didn't converge there. At the same structures, 94 r²SCAN barriers, none of them O₂'s, differed in VASP by 0.05 eV (root mean square; 4% of their mean), and the oxide ion's by 9%. Against the RPA at the same structures, 131 barriers of F, Cl, N₂ and the oxide ion differed by 8% in r²SCAN, 4% in HSE06, 5% in DD-PBE0 and 14% in HISS (root mean squares, over their mean of 1.3 eV). These defects' prefactors weren't tested, and nor was the harmonic approximation."}, "lab_check": {"hops": "We know of no measured barrier or rate that is surely this defect's, so these values are unchecked."}, "density_g/cm³": 6.44, "sites": "8 in 8 cells, each an O that was chosen at random, apart from its cell's others", "sites_at_which_a_hop_was_found,_by_charge": {"+1": 8}, "the barrier of the lowest hop found at charge +1 (Cl moves to another place), in eV": {"sites": 6, "mean": {"r²SCAN": 1.79, "HSE06": 1.79, "DD-PBE0": 1.81, "HISS": 1.91, "HSE06, relaxed": 1.8}, "standard_deviation": {"r²SCAN": 0.51, "HSE06": 0.45, "DD-PBE0": 0.45, "HISS": 0.42, "HSE06, relaxed": 0.46}, "least": {"r²SCAN": 1.32, "HSE06": 1.34, "DD-PBE0": 1.35, "HISS": 1.44, "HSE06, relaxed": 1.33}, "most": {"r²SCAN": 2.66, "HSE06": 2.56, "DD-PBE0": 2.56, "HISS": 2.55, "HSE06, relaxed": 2.55}, "note": "Those that have it needn't be typical."}, "log10 of the rate per second of the lowest hop found at charge +1 (Cl moves to another place), at 100 °C": {"sites": 6, "mean": {"r²SCAN": -11.4, "HSE06": -11.5, "DD-PBE0": -11.6, "HISS": -13.0, "HSE06, relaxed": -11.6}, "standard_deviation": {"r²SCAN": 8.0, "HSE06": 7.2, "DD-PBE0": 7.2, "HISS": 6.6, "HSE06, relaxed": 7.2}}, "log10 of the rate per second of the lowest hop found at charge +1 (Cl moves to another place), at 250 °C": {"sites": 6, "mean": {"r²SCAN": -4.5, "HSE06": -4.5, "DD-PBE0": -4.6, "HISS": -5.6, "HSE06, relaxed": -4.6}, "standard_deviation": {"r²SCAN": 6.0, "HSE06": 5.4, "DD-PBE0": 5.4, "HISS": 5.0, "HSE06, relaxed": 5.5}}, "log10 of the rate per second of the lowest hop found at charge +1 (Cl moves to another place), at 400 °C": {"sites": 6, "mean": {"r²SCAN": -0.6, "HSE06": -0.6, "DD-PBE0": -0.7, "HISS": -1.5, "HSE06, relaxed": -0.7}, "standard_deviation": {"r²SCAN": 4.9, "HSE06": 4.5, "DD-PBE0": 4.5, "HISS": 4.1, "HSE06, relaxed": 4.5}}}